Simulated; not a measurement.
{"property": "binding of a point defect to a dislocation", "host": "Rh", "host_structure": "fcc", "dislocation": "1/2⟨110⟩ edge dislocation", "burgers_vector": "1/2⟨110⟩, 2.67 Å long", "line": "⟨112⟩", "glide_plane": "{111}", "defect": "Hf in place of Rh", "series": ["Substitutes for Rh, and its vacancy, at the 1/2⟨110⟩ edge dislocation in Rh, by defect", "Hf in place of Rh at the dislocations of Rh, by dislocation", "Substitutional Hf at the 1/2⟨110⟩ edge dislocation in fcc elements, by host"], "definition": "The defect's energy in the perfect crystal less that at its best place found at the core, each over the same cell without it, so that a positive value means attraction. The defect is defined by the atoms added and removed, and may take any shape.", "cell": "A periodic cell of 744 atoms, 9.3 Å long along the line, has two straight dislocations of opposite sign. Each lies 24 Å from the nearest other, and the cell was strained to cancel its mean normal stresses across the line, which leaves shear stresses of up to 1.4 GPa. Like dislocations repeat every 42 Å on a glide plane, which makes a split or spread core narrower than a lone one. One dislocation takes the defect.", "method": "Plane-wave PAW DFT in our DFT code, at 0 K, with no vibrations or spin–orbit coupling. Every run has a cutoff of 330 eV (the middle of its fade, and below the program's default for many elements), with our DFT code's larger frozen core for Rh, and Gaussian smearing of 0.25 eV. PBEsol relaxed the structures, at its own lattice. The values in r²SCAN and RPBE are single points on those, scaled to each one's own volume. Each supercell's energy follows our DFT code's search for lower electronic states, magnetic ones included. The reference is a perfect supercell of 288 atoms with the same length along the line. Forces are under 0.02 eV/Å, with the atoms over 11 Å across the line from the defect held, on a 1×1×2 k-mesh that is shifted by a quarter step. Half-shifted meshes of 2×2×7 and 3×3×7 in the two cells, run from the same moments with no new search, change PBEsol's binding by -0.04 eV, which is added to each method's value. They also decide between places within 0.08 eV.", "search": "At the core the learned potential PET-MAD made 47 relaxations, from unlike sites and from random leaps. DFT relaxed 5 structures: the lowest of those and some sites picked for their strain or bonding. The perfect crystal was searched likewise, with 1 in DFT.", "known_errors": "This kind of calculation narrowly missed its check against measurements. r²SCAN gave 9 of 13 bindings within a factor of 1.5 (median error 18%), while H in Al, N in Fe, O in Ta and Ag in Al were 36 to 70% too weak. Differences between like cases had 13 of 16 signs right, but a median error of 53%, where 50% was allowed. That covers only the hosts Al, Fe, Ni, Cu, Ag, Ta and W. In a test with embedded-atom potentials, this cell bound a vacancy 16% more strongly in Al and 26% more strongly in Cu than a cell over twice as wide. In 5 DFT repeats, a line at least half as long again changed the binding by 0.015 eV (3%) on average. In 11 random cases, a search twice as wide and from another seed changed none by over 0.03 eV (3%). On nine bindings in Al, Cu, Mo and W, eight of them in smaller cells, r²SCAN in VASP differed by 0.012 eV (2%) on average, and by at most 0.035 eV (9%). On 27 in Al, Nb and Ta it differed by 0.029 eV (4%) on average, and most for Fe, whose moments differed too: by 0.12 eV (14%) in Ta, and by 0.23 eV in Nb, where our DFT code found no binding. In 58 tests of r²SCAN, PBEsol and RPBE on small cells, these settings gave forces within 0.5% of those at 600 eV with the default cores.", "binding_energy_eV": {"PBEsol": 0.7, "r²SCAN": 0.65, "RPBE": 0.58}, "agreement": "All find attraction. They span 0.12 eV, or 19% of their mean size.", "by_place": {"about": "PBEsol's binding at each unlike place that it relaxed, on the relaxations' mesh, plus the finer meshes' change of the best place's binding. So the other rows can be 0.1 eV off.", "columns": ["x from the core's middle (Å)", "y", "the clean site's volume (% over the crystal's)", "nearest atoms", "binding (eV)"], "rows": [[-2.7, 1.3, 6.7, "13 Rh at 2.62–3.27 Å", 0.7], [-4.1, 1.3, 7.6, "13 Rh at 2.63–3.14 Å", 0.68], [18.4, -0.3, 0.0, "12 Rh at 2.70–2.72 Å", 0.01, "between the dislocations"], [-3.7, -3.1, -3.2, "12 Rh at 2.60–2.74 Å", -0.23], [-4.9, -0.8, -2.3, "11 Rh at 2.58–2.80 Å", -0.27]]}, "structures_in_PBEsol": {"about": "Of the main states. Atoms are given in Å from the guest, with z along the line, and at the core y normal to {111}. The crystal's nearest neighbours are 2.67 Å apart. A Löwdin charge depends on its basis, and suits only a comparison of the two places.", "clean_core": {"atoms_unlike_the_crystal's_by_common_neighbour_analysis_in_4.63_ang_of_line": {"hcp": 10, "other": 8}}, "at_the_core": {"ang_from_the_core's_middle": 3.0, "side": "away from the extra half-plane (stretched)", "clean_site's_Voronoi_volume_percent_over_the_crystal's": 6.7, "nearest_atoms": "13 Rh at 2.62–3.27 Å", "ang_off_its_site": 0.06, "host_atoms_that_moved_over_0.3_bonds": 0, "Lowdin_charge_e": 0.12, "moment_added_to_the_cell_muB": 0.0, "atoms": ["Hf 0.00 0.00 0.00", "Rh 0.36 -2.25 -1.29", "Rh -1.42 2.19 0.59", "Rh 1.49 2.15 0.64", "Rh -1.45 0.04 2.28", "Rh -0.94 -2.27 1.15", "Rh 1.52 0.01 -2.28", "Rh 0.03 2.14 -1.73", "Rh 1.51 0.02 2.39", "Rh -1.50 0.05 -2.43", "Rh 1.62 -2.18 1.04", "Rh 2.94 0.02 0.05", "Rh -2.96 0.11 -0.16", "Rh -2.17 -2.17 -1.14", "Rh 0.03 2.14 2.92", "Rh 2.89 -2.19 -1.29", "Rh 2.91 2.13 -1.66", "Rh -2.80 2.24 -1.75"]}, "in_the_perfect_crystal": {"nearest_atoms": "12 Rh at 2.70–2.71 Å", "ang_off_its_site": 0.0, "host_atoms_that_moved_over_0.3_bonds": 0, "Lowdin_charge_e": 0.06, "moment_added_to_the_cell_muB": 0.0, "atoms": ["Hf 0.00 0.00 0.00", "Rh -1.35 0.00 -2.34", "Rh 1.35 0.00 2.34", "Rh 1.35 0.00 -2.34", "Rh -1.35 0.00 2.34", "Rh 0.00 2.21 -1.56", "Rh 0.00 -2.21 1.56", "Rh 1.35 2.21 0.78", "Rh -1.35 -2.21 -0.78", "Rh -1.35 2.21 0.78", "Rh 1.35 -2.21 -0.78", "Rh 2.71 0.00 0.00", "Rh -2.71 0.00 0.00", "Rh 0.00 -2.18 -3.08", "Rh 0.00 2.18 3.08", "Rh 2.67 -2.18 1.54", "Rh -2.67 2.18 -1.54", "Rh 2.67 2.18 -1.54", "Rh -2.67 -2.18 1.54"]}}, "run_times": ["PBEsol relaxation of the host alone in the dipole's cell, with a search for lower electronic states, in our DFT code (744 atoms): 226 s on one H200.", "a search of a defect's sites and shapes, with the learned potential PET-MAD, 2 runs (288 to 744 atoms): 142 to 178 s each on 16 vCPUs (AMD EPYC, Intel Xeon).", "PBEsol relaxation of the defect in the dipole's cell, with a search for lower electronic states, in our DFT code, 5 runs (744 atoms): 221 to 230 s each on one H100.", "PBEsol single point of the host alone in the dipole's cell, on a finer mesh, in our DFT code (744 atoms): 194 s on one H200.", "PBEsol single point of the defect in the dipole's cell, on a finer mesh, in our DFT code, which lacked memory, which ended unfinished, 2 runs: 4 s each on 32 vCPUs (Intel Xeon).", "PBEsol single point of the host alone in the dipole's cell, on a finer mesh, in our DFT code (744 atoms): 136 s on one H100.", "PBEsol single point of the defect in the dipole's cell, on a finer mesh, in our DFT code, 2 runs (744 atoms): 257 to 258 s each on one H100.", "r²SCAN single point of the defect in the dipole's cell, with a search for lower electronic states, in our DFT code (744 atoms): 391 s on one H100.", "r²SCAN single point of the host alone in the dipole's cell, with a search for lower electronic states, in our DFT code (744 atoms): 344 s on one H200.", "RPBE single point of the defect in the dipole's cell, with a search for lower electronic states, in our DFT code (744 atoms): 210 s on one H100.", "RPBE single point of the host alone in the dipole's cell, with a search for lower electronic states, in our DFT code (744 atoms): 210 s on one H200.", "PBEsol relaxation of the host alone in the perfect supercell, with a search for lower electronic states, in our DFT code (288 atoms): 783 s on 16 vCPUs (AMD EPYC).", "PBEsol relaxation of the defect in the perfect supercell, with a search for lower electronic states, in our DFT code (288 atoms): 33 s on one H100.", "PBEsol single point of the host alone in the perfect supercell, on a finer mesh, in our DFT code (288 atoms): 35 s on one H200.", "PBEsol single point of the defect in the perfect supercell, on a finer mesh, in our DFT code (288 atoms): 32 s on one H100.", "r²SCAN single point of the defect in the perfect supercell, with a search for lower electronic states, in our DFT code (288 atoms): 45 s on one H100.", "r²SCAN single point of the host alone in the perfect supercell, with a search for lower electronic states, in our DFT code (288 atoms): 1,391 s on 16 vCPUs (AMD EPYC).", "RPBE single point of the defect in the perfect supercell, with a search for lower electronic states, in our DFT code (288 atoms): 28 s on one H100.", "RPBE single point of the host alone in the perfect supercell, with a search for lower electronic states, in our DFT code (288 atoms): 789 s on 16 vCPUs (AMD EPYC)."]}